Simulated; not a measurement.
{"series": "On metals with an adatom, a metal atom takes 1 acac", "what_changes": "the surface", "about": "These values are gathered from the members' own records, and the series may have further members that aren't given here. A pair of members is compared in the methods that have both. The methods disagree on it if two put it in opposite orders, each by more than any stated margin, and it's otherwise too close to tell if one is within that margin. Signs are counted likewise. A percentage is null where the mean size is within the margin. Agreement between methods doesn't show that they're right.", "quantities": [{"quantity": "the energy to take up the last ligand from its acid, in eV", "methods_and_checks": ["A model of a step in thermal atomic layer etching. Materials and reagents are varied systematically, so this pair needn't be a known or workable etch. Each value is the energy of its equation's right side less the left, so a large positive one is a very unfavourable step. What isn't in square brackets is a gas. Each gas is the one written molecule, though some would condense or form dimers, as those of Al and Ga do strongly. Plane-wave PAW DFT, with no zero-point terms. Learned potentials proposed the structures, r²SCAN+rVV10 converged them, and any other method is a single point on those. RPBE has no dispersion term, so can put a state that dispersion binds, as it does a large adsorbed molecule, far too high. This sort of step hasn't been checked against measurements on surfaces."], "members": [{"member": "Co(0001) with an adatom", "note": "[surface] + Hacac → [Co with 1 acac] + 0.5 H₂. acac is acetylacetonate. By a learned potential, the surface with 1 acac on its Co atom is metastable by about 0.7 eV.", "r²SCAN+rVV10": -1.94, "rev-vdW-DF2": -1.34, "RPBE": -0.54}, {"member": "Cu(111) with an adatom", "note": "[surface] + Hacac → [Cu with 1 acac] + 0.5 H₂. acac is acetylacetonate.", "r²SCAN+rVV10": -1.2, "rev-vdW-DF2": -0.8, "RPBE": 0.03}, {"member": "Ir(111) with an adatom", "note": "[surface] + Hacac → [Ir with 1 acac] + 0.5 H₂. acac is acetylacetonate.", "r²SCAN+rVV10": -2.02, "rev-vdW-DF2": -1.73, "RPBE": -1.06}, {"member": "Mo(110) with an adatom", "note": "[surface] + Hacac → [Mo with 1 acac] + 0.5 H₂. A ligand's carbon atoms bond to the terrace. The surface has reduced one acac or more, by their Bader charges. acac is acetylacetonate. By a learned potential, the surface with 1 acac on its Mo atom is metastable by about 1.5 eV.", "r²SCAN+rVV10": -3.06, "rev-vdW-DF2": -2.71, "RPBE": -0.78}, {"member": "Rh(111) with an adatom", "note": "[surface] + Hacac → [Rh with 1 acac] + 0.5 H₂. A ligand's carbon atoms bond to the terrace. acac is acetylacetonate. Its own record lists a doubt.", "r²SCAN+rVV10": -1.72, "rev-vdW-DF2": -1.4, "RPBE": 0.12}, {"member": "Ru(0001) with an adatom", "note": "[surface] + Hacac → [Ru with 1 acac] + 0.5 H₂. acac is acetylacetonate. Its own record lists a doubt.", "r²SCAN+rVV10": -1.86, "rev-vdW-DF2": -1.6, "RPBE": -0.65}], "agreement": {"margin": 0.03, "rev-vdW-DF2 against r²SCAN+rVV10": {"on_each_member's_sign": {"agree": 6, "disagree": 0}, "on_each_pair's_order": {"agree": 13, "disagree": 2}, "mean_difference": 0.37, "mean_absolute_difference_as_percent_of_the_mean_size": 18.8, "mean_absolute_difference_in_changes_between_members_as_percent_of_their_mean_size": 20.0}, "RPBE against r²SCAN+rVV10": {"on_each_member's_sign": {"agree": 4, "disagree": 1, "too_close_to_tell": 1}, "on_each_pair's_order": {"agree": 12, "disagree": 3}, "mean_difference": 1.49, "mean_absolute_difference_as_percent_of_the_mean_size": 75.6, "mean_absolute_difference_in_changes_between_members_as_percent_of_their_mean_size": 84.2}}}, {"quantity": "the energy for the atom to leave with its ligands, in eV", "methods_and_checks": ["A model of a step in thermal atomic layer etching. Materials and reagents are varied systematically, so this pair needn't be a known or workable etch. Each value is the energy of its equation's right side less the left, so a large positive one is a very unfavourable step. What isn't in square brackets is a gas. Each gas is the one written molecule, though some would condense or form dimers, as those of Al and Ga do strongly. Plane-wave PAW DFT, with no zero-point terms. Learned potentials proposed the structures, r²SCAN+rVV10 converged them, and any other method is a single point on those. RPBE has no dispersion term, so can put a state that dispersion binds, as it does a large adsorbed molecule, far too high. This sort of step hasn't been checked against measurements on surfaces."], "members": [{"member": "Cu(111) with an adatom", "note": "[Cu with 1 acac] → [flat surface] + Cu(acac).", "r²SCAN+rVV10": 2.76, "rev-vdW-DF2": 2.21, "RPBE": 1.19}, {"member": "Ir(111) with an adatom", "note": "[Ir with 1 acac] → [flat surface] + Ir(acac).", "r²SCAN+rVV10": 5.68, "rev-vdW-DF2": 5.28, "RPBE": 4.21}, {"member": "Mo(110) with an adatom", "note": "[Mo with 1 acac] → [flat surface] + Mo(acac). A ligand's carbon atoms bond to the terrace. The surface has reduced one acac or more, by their Bader charges. In r²SCAN+rVV10 another spin of Mo(acac) lies within 0.3 eV, which the other methods didn't calculate and may prefer. By a learned potential, the surface with 1 acac on its Mo atom is metastable by about 1.5 eV.", "r²SCAN+rVV10": 6.87, "rev-vdW-DF2": 6.86, "RPBE": 4.39}, {"member": "Rh(111) with an adatom", "note": "[Rh with 1 acac] → [flat surface] + Rh(acac). A ligand's carbon atoms bond to the terrace. In r²SCAN+rVV10 another spin of Rh(acac) lies within 0.3 eV, which the other methods didn't calculate and may prefer. Its own record lists a doubt.", "r²SCAN+rVV10": 4.37, "rev-vdW-DF2": 3.85, "RPBE": 2.05}, {"member": "Ru(0001) with an adatom", "note": "[Ru with 1 acac] → [flat surface] + Ru(acac). In r²SCAN+rVV10 another spin of Ru(acac) lies within 0.3 eV, which the other methods didn't calculate and may prefer. Its own record lists a doubt.", "r²SCAN+rVV10": 5.34, "rev-vdW-DF2": 5.11, "RPBE": 3.62}]}, {"quantity": "the energy of the whole removal from this site, in eV", "methods_and_checks": ["A model of a step in thermal atomic layer etching. Materials and reagents are varied systematically, so this pair needn't be a known or workable etch. Each value is the energy of its equation's right side less the left, so a large positive one is a very unfavourable step. What isn't in square brackets is a gas. Each gas is the one written molecule, though some would condense or form dimers, as those of Al and Ga do strongly. Plane-wave PAW DFT, with no zero-point terms. Learned potentials proposed the structures, r²SCAN+rVV10 converged them, and any other method is a single point on those. RPBE has no dispersion term, so can put a state that dispersion binds, as it does a large adsorbed molecule, far too high. This sort of step hasn't been checked against measurements on surfaces."], "members": [{"member": "Cu(111) with an adatom", "note": "[surface] + Hacac → [flat surface] + Cu(acac) + 0.5 H₂.", "r²SCAN+rVV10": 1.56, "rev-vdW-DF2": 1.41, "RPBE": 1.21}, {"member": "Ir(111) with an adatom", "note": "[surface] + Hacac → [flat surface] + Ir(acac) + 0.5 H₂.", "r²SCAN+rVV10": 3.66, "rev-vdW-DF2": 3.55, "RPBE": 3.15}, {"member": "Mo(110) with an adatom", "note": "[surface] + Hacac → [flat surface] + Mo(acac) + 0.5 H₂. In r²SCAN+rVV10 another spin of Mo(acac) lies within 0.3 eV, which the other methods didn't calculate and may prefer.", "r²SCAN+rVV10": 3.81, "rev-vdW-DF2": 4.15, "RPBE": 3.62}, {"member": "Rh(111) with an adatom", "note": "[surface] + Hacac → [flat surface] + Rh(acac) + 0.5 H₂. In r²SCAN+rVV10 another spin of Rh(acac) lies within 0.3 eV, which the other methods didn't calculate and may prefer. Its own record lists a doubt.", "r²SCAN+rVV10": 2.65, "rev-vdW-DF2": 2.45, "RPBE": 2.17}, {"member": "Ru(0001) with an adatom", "note": "[surface] + Hacac → [flat surface] + Ru(acac) + 0.5 H₂. In r²SCAN+rVV10 another spin of Ru(acac) lies within 0.3 eV, which the other methods didn't calculate and may prefer. Its own record lists a doubt.", "r²SCAN+rVV10": 3.48, "rev-vdW-DF2": 3.51, "RPBE": 2.97}]}, {"quantity": "the energy of the whole removal from the bulk crystal, in eV", "methods_and_checks": ["A model of a step in thermal atomic layer etching. Materials and reagents are varied systematically, so this pair needn't be a known or workable etch. Each value is the energy of its equation's right side less the left, so a large positive one is a very unfavourable step. What isn't in square brackets is a gas. Each gas is the one written molecule, though some would condense or form dimers, as those of Al and Ga do strongly. Plane-wave PAW DFT, with no zero-point terms. Learned potentials proposed the structures, r²SCAN+rVV10 converged them, and any other method is a single point on those. RPBE has no dispersion term, so can put a state that dispersion binds, as it does a large adsorbed molecule, far too high. This sort of step hasn't been checked against measurements on surfaces."], "members": [{"member": "Cu(111) with an adatom", "note": "[Cu's share of the crystal] + Hacac → Cu(acac) + 0.5 H₂. It doesn't depend on the face.", "r²SCAN+rVV10": 2.53, "rev-vdW-DF2": 2.24, "RPBE": 1.93}, {"member": "Ir(111) with an adatom", "note": "[Ir's share of the crystal] + Hacac → Ir(acac) + 0.5 H₂. It doesn't depend on the face.", "r²SCAN+rVV10": 5.8, "rev-vdW-DF2": 5.53, "RPBE": 4.94}, {"member": "Mo(110) with an adatom", "note": "[Mo's share of the crystal] + Hacac → Mo(acac) + 0.5 H₂. In r²SCAN+rVV10 another spin of Mo(acac) lies within 0.3 eV, which the other methods didn't calculate and may prefer. It doesn't depend on the face.", "r²SCAN+rVV10": 4.74, "rev-vdW-DF2": 5.03, "RPBE": 4.39}, {"member": "Rh(111) with an adatom", "note": "[Rh's share of the crystal] + Hacac → Rh(acac) + 0.5 H₂. In r²SCAN+rVV10 another spin of Rh(acac) lies within 0.3 eV, which the other methods didn't calculate and may prefer. It doesn't depend on the face. Its own record lists a doubt.", "r²SCAN+rVV10": 4.23, "rev-vdW-DF2": 4.06, "RPBE": 3.47}, {"member": "Ru(0001) with an adatom", "note": "[Ru's share of the crystal] + Hacac → Ru(acac) + 0.5 H₂. In r²SCAN+rVV10 another spin of Ru(acac) lies within 0.3 eV, which the other methods didn't calculate and may prefer. It doesn't depend on the face. Its own record lists a doubt.", "r²SCAN+rVV10": 5.21, "rev-vdW-DF2": 5.24, "RPBE": 4.56}]}]}